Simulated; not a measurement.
{"reaction": "HfCl4 + SiF(OH)(OSiH3)2 → Hf(OSiF(OSiH3)2)Cl3 + HCl", "site": "SiF(OH)(OSiH3)2 stands for a silanol beside a fluoride. The surface is silica.", "what": "Exchange. It breaks Hf–Cl and H–O, and makes Hf–O and H–Cl.", "about": "In area-selective deposition, unwanted growth often starts at a few sites or flaws of the surface that should stay bare. This is one first reaction at such a site, of a precursor, a fragment of one, an inhibitor, a co-reactant or a by-product. The second reactant is a small molecule that stands for one site of a surface, and its other groups only cap the bonds that would go on into the solid. It's free in the gas, so it lacks the solid's stiffness, crowding and neighbouring sites, and a cap that bends round and binds can set a value or a trend. Each molecule is taken as a monomer, though some dimerise, as many of Al's do. The entropies and rates are those of two free molecules, so they don't give a chance of sticking to a surface. The reaction was listed by rule, so the same pair may react faster in another way, and its molecules may never have been made. A complex may be held by a cap, and needn't be the lowest. Formulas show which atoms were joined at the start, and no multiple bonds.", "method": {"program": "PySCF 2.15.1, in Gaussian basis sets with density fitting. Elements beyond Kr have scalar-relativistic core potentials, and lighter ones no relativity.", "search": "The learned potential OrbMol-v2 searched each molecule's shapes, conformers and spins. It sought the path from random guesses with the bonds half made, and by drawing the free molecules together, and followed each saddle down on both sides. Isomers of one complex are taken to interconvert freely.", "structures": "The lowest few forms of each molecule and the lowest path's saddles were relaxed in ωB97X-D3(BJ), in def2-TZVP with def2-SVP on C and H. So were that path's intermediates, and the reactants' complex and the deepest one where the potential binds them by over 34 kJ/mol, in one whole spin. That functional also gave the harmonic vibrations (by finite differences), the dipoles, the Mayer bond orders and the Hirshfeld charges, whose free atoms are spherical, spin-restricted Hartree–Fock ones.", "energies": "Single points on those structures in def2-TZVPD, with no counterpoise correction. ωB97M-V is the main method, and each molecule has the spin that is lowest in it. Open shells are unrestricted, and so is a singlet saddle, pair's complex or molecule with a partly filled d shell, where ωB97X-D3(BJ) finds that lower. Those states were tested for stability only in that functional, from which the others start. The d⁰ molecules of Cr, Ru and Os were tested too, unless a doubt says otherwise, but are taken as open shells only where all four functionals prefer that by 8 kJ/mol or more, since exact exchange favours it. Other singlet molecules are restricted and untested. r²SCAN has no exact exchange, and usually puts barriers too low. Spin–orbit coupling is left out, but for the levels of free O, OH and halogen atoms, which are from separate first-order PBE0 runs in our DFT code.", "thermal_terms": "Ideal gases at 1 bar, of rigid rotors with unscaled harmonic vibrations, each in one conformer. The entropy of modes under about 100 cm⁻¹ is damped by Grimme's formula. All the methods share these terms.", "rates": "Transition-state theory from the free reactants over each saddle, with Eckart's tunnelling. That is in series with their meeting, as hard spheres 5 Å across, and with the products' parting, by detailed balance with such a meeting (or for a single product, with its falling apart at kT/h). They're forward rates, in the limit of high pressure, with any complex in a steady state. An error of 10 kJ/mol changes one eightfold at 300 °C. The shared entropies' error can be tenfold too, and isn't in the spread."}, "known_errors": ["Against measurements on small molecules, ωB97M-V missed three of our five marks. Its reaction enthalpies are off by 7 kJ/mol on average (8%) in 27 cases with no transition metal, which passed, and by 20 (24%) in 14 with one, which missed. Its 16 rates of abstraction are off threefold on average, which passed. Its 12 other rates are off twentyfold, and their changes between like cases by 106%, which missed. The worst are its only two of transition metals: Ti(NMe2)4 with NH3 is ten million times too slow, for no known reason, and Fe(CO)4 with H2, which changes spin, 20,000 times too fast. Its 20 activation energies are off by 7 kJ/mol (42%), which missed. In that order CCSD(T), which lacks that Ti case, is off by 6%, 16%, elevenfold, eightfold and 21%. Four more cases have no calculated rate. Nearly all the rates are of silanes and germanes, and none is of Mo, W, Ru, Rh or Ir, nor of an exchange between centres, a silylation, an addition to an oxo or a transfer of O.", "In 47 random cases with a rate, most of them small, a separate search from other random starts gave one over ten times higher in 1 (2%), by 300,000 times, and over ten times lower in 2.", "DFT refines only the potential's lowest saddle for a stage, unless that fails. ", "No site's model was checked against a measurement on a surface. So a small difference between two sites may be chance."], "molecules": {"HfCl4": {"spin": "singlet", "reacting_bonds": ["Hf–Cl 2.31 Å, order 1.17"], "charges_e": ["Hf +0.66"], "dipole_D": 0.0, "symmetry_number": 12}, "SiF(OH)(OSiH3)2": {"spin": "singlet", "reacting_bonds": ["H–O 0.96 Å, order 0.93"], "dipole_D": 1.27, "symmetry_number": 1}, "Hf(OSiF(OSiH3)2)Cl3": {"spin": "singlet", "reacting_bonds": ["Hf–O 1.92 Å, order 1.07"], "charges_e": ["Hf +0.71"], "dipole_D": 1.37, "symmetry_number": 1}, "HCl": {"spin": "singlet", "reacting_bonds": ["H–Cl 1.28 Å, order 0.99"], "dipole_D": 1.26, "symmetry_number": 1}}, "reaction_enthalpy_at_298_K_kJ_mol": {"ωB97M-V": -13.5, "PW6B95-D3(BJ)": -16.2, "PBE0-D3(BJ)": -8.0, "r²SCAN-D4": -6.4, "range": "9.8 kJ/mol, 89% of their mean size", "signs": "agree"}, "of_which_zero_point_kJ_mol": -7.4, "reaction_entropy_at_298_K_J_mol_K": -52.0, "ωB97M-V_reaction_free_energy_at_1_bar_kJ_mol": {"100 °C": 6.1, "200 °C": 11.6, "300 °C": 17.0, "400 °C": 22.4}, "paths": [{"whole_spin": "singlet", "tries": 224, "path": "The lowest found. A lower one may exist.", "stages": [{"saddle_between": "the reactants' complex and the products' complex, by descents on the potential, whose saddle is like this one", "imaginary_mode_cm-1": "550i", "enthalpy_over_the_free_reactants_at_298_K_kJ_mol": {"ωB97M-V": -17.1, "PW6B95-D3(BJ)": -16.4, "PBE0-D3(BJ)": -14.0, "r²SCAN-D4": -16.5, "range": "3.1 kJ/mol, 19% of their mean size", "signs": "agree"}, "of_which_zero_point_kJ_mol": -5.2, "entropy_at_298_K_J_mol_K": -215.3, "parting": ["Hf–Cl 2.70 Å, order 0.47", "H–O 1.41 Å, order 0.22"], "forming": ["Hf–O 2.14 Å, order 0.62", "H–Cl 1.42 Å, order 0.68"], "other_bonds_between_the_two": ["Hf–O 2.36 Å, order 0.27"], "charge_on_the_first_reactants_atoms_e": 0.01, "structure_Å": "Hf 0.00 0.00 0.00; Cl -1.54 0.73 1.62; Cl -1.00 -1.83 -1.04; Cl 1.12 -1.67 1.80; Cl -0.24 1.60 -1.71; O 2.08 -0.32 -0.35; H 1.95 -1.22 0.74; Si 2.73 1.07 0.18; F 3.88 0.82 1.24; O 1.39 1.63 0.98; Si 0.96 3.06 1.77; H 0.60 2.72 3.16; H 2.17 3.91 1.72; H -0.16 3.67 1.03; O 3.26 2.08 -0.93; Si 3.12 2.54 -2.52; H 2.66 1.39 -3.32; H 4.47 2.97 -2.95; H 2.17 3.67 -2.60"}], "lowest_complexes_found": [{"what": "the reactants' complex", "enthalpy_over_the_free_reactants_at_298_K_kJ_mol": {"ωB97M-V": -75.5, "PW6B95-D3(BJ)": -76.0, "PBE0-D3(BJ)": -69.0, "r²SCAN-D4": -66.6, "range": "9.4 kJ/mol, 13% of their mean size", "signs": "agree"}, "entropy_at_298_K_J_mol_K": -191.7, "parting": ["Hf–Cl 2.37 Å, order 1.02", "H–O 0.97 Å, order 0.89"], "forming": ["Hf–O 2.31 Å, order 0.32", "H–Cl 2.62 Å, order 0.03"], "charge_on_the_first_reactants_atoms_e": -0.11}]}], "rates": {"°C": [100, 200, 300, 400], "log10_rate_constant_cm3_per_molecule_and_s": {"ωB97M-V": [-15.2, -15.5, -15.7, -15.7], "PW6B95-D3(BJ)": [-15.3, -15.6, -15.7, -15.8], "PBE0-D3(BJ)": [-15.7, -15.9, -15.9, -15.9], "r²SCAN-D4": [-15.3, -15.6, -15.7, -15.8], "range": [0.5, 0.4, 0.2, 0.2]}, "ωB97M-V_log10_chance_per_collision": [-5.6, -5.9, -6.1, -6.2], "ωB97M-V_limited_at_300_°C_by": "a saddle", "ωB97M-V_tunnelling_factor_at_the_highest_saddle": [1.0, 1.0, 1.0, 1.0]}, "doubts": ["Some of these results are doubtful; see the notes after them."], "notes_on_the_results": {"doubts": ["The highest saddle is also held by another of the model's groups (Hf–O 2.36 Å, order 0.27). Unless that is a neighbouring group of the site itself, a surface may not offer it, so the saddle may lie too low.", "Its highest saddle lies below the free reactants in electronic energy, where transition-state theory overstates the rate. No barrier was sought on the way into the complex before it."]}, "run_times": ["search over shapes, conformers and spins, with the learned potential OrbMol-v2, 4 runs (2 to 17 atoms): 10 to 97 s each on 4 vCPUs (AMD EPYC, Intel Xeon).", "ωB97X-D3(BJ) relaxations and vibrations, and single points in four functionals, in PySCF, 2 runs (5 to 14 atoms): 181 to 922 s each on 8 vCPUs (AMD EPYC).", "ωB97X-D3(BJ) relaxations and vibrations, and single points in four functionals, in PySCF (17 atoms): 3,836 s on 16 vCPUs (AMD EPYC).", "ωB97X-D3(BJ) relaxations and vibrations, and single points in four functionals, in PySCF (2 atoms): 8 s on 4 vCPUs (AMD EPYC).", "search for a reaction's path, with the learned potential OrbMol-v2, 2 runs (19 atoms): 309 to 561 s each on 16 vCPUs (AMD EPYC, Intel Xeon).", "ωB97X-D3(BJ) saddle search and vibrations, and single points in four functionals, in PySCF (19 atoms): 2,029 s on 32 vCPUs (AMD EPYC).", "ωB97X-D3(BJ) relaxation of a complex, its vibrations, and single points in four functionals, in PySCF (19 atoms): 3,807 s on 32 vCPUs (AMD EPYC)."]}